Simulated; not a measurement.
{"formula": "CaAu3Ge", "space_group": "I4mm", "property": "Bader charges", "method": {"name": "r²SCAN, with Bader's analysis of the density", "program": "our DFT code", "known_error": "In our tests on over 100 crystals, our DFT code's and VASP's mean charges of an element differed by 0.01 e in the median, and by about 0.3 e at most, in perchlorates, where our DFT code's match a calculation with all the electrons."}, "notes": ["Sites are numbered by element in the order of the structure's list, and are given only where an element's atoms differ by 0.05 e or more.", "A Bader charge is not an oxidation state: in a salt it's usually smaller, and in an alloy it also counts how the atoms share the space.", "Our own script averages the atoms' charges, and gives any maximum of the density on a bond between two like atoms of a non-metal or metalloid to those atoms.", "Electrons between the atoms, as in an electride, count as an atom's unless the density has a maximum there.", "The values leave out spin–orbit coupling."], "caution": "The crystal's structure or ground state is in some doubt; see the notes after the results.", "values": {"mean_charges_e": {"Ca": 1.52, "Au": -0.62, "Ge": 0.34}, "charges_of_unlike_sites_e": {"Au1": -0.71, "Au2": -0.58}, "mean_basin_volumes_Å3": {"Ca": 14.7, "Au": 24.8, "Ge": 16.7}}, "structure": {"cell": {"a": 4.465, "c": 10.615}, "sites": [["Ca", "2a", 0, 0, 0], ["Au", "2a", 0, 0, 0.4029], ["Au", "4b", 0, 0.5, 0.2429], ["Ge", "2a", 0, 0, 0.6316]], "relaxed_in": "r²SCAN", "starting_structure": "a guess, made by putting other elements into another crystal's structure, and relaxing or resizing it with learned potentials"}, "ground_state": {"method": "r²SCAN", "program": "our DFT code", "energy_above_hull_meV_per_atom": 50, "magnetic_order": "none"}, "notes_on_the_results": {"notes": ["The remaining notes are on the crystal's structure and ground state.", "Another structure of this formula, one built by analogy with a form of SrAu₃Ge, in space group P4/nmm, lies 23 meV per atom below the crystal."]}, "run_times": {"this_property": ["Our DFT code, r²SCAN single point with Bader charges (5 atoms, 864 k-points): 21 s on 4 vCPUs (AMD EPYC)."]}}